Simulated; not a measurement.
{"material": "P6₃/mmc Li₃As(0001) on R-3c LaAlO₃(01-12)", "family": "junctions of semiconductors and insulators", "design": {"substrate": "LaAlO3", "film": "Li3As", "fit": 1}, "method": "One abrupt interface between two stoichiometric slabs in vacuum, at 0 K, with the film strained to the substrate. Indices are on the axes of each space group's standard setting. Each crystal was relaxed beforehand in r²SCAN+rVV10 in VASP. The learned potential PET-MAD ranked its faces and endings, and with D3 chose the arrangement, and but for magnetic metals and some other magnets set the film's thinning and inner displacements and each slab's far face, which DFT holds as they are. r²SCAN+rVV10 in our DFT code (PAW, 480 eV, dipole correction) relaxed up to 6 Å on each side of the interface, and the same atoms of each slab alone, for up to three pairs of endings. The values are those of the pair with the highest work of separation less the cost of its two cuts, which is the potential's less what the bare slabs gain in DFT. Band edges are those of the unstrained bulk crystals in HSE06, plus any spin–orbit shift, lined up by the atoms' potentials in each slab's middle, and followed to the interface along any field there. The spin–orbit shifts of LaAlO₃ and Li₃As are from r²SCAN in VASP. For LaAlO₃, VASP's first run ended with a residual of over 0.02 in its density, so the shifts are a second's, which left the kinetic energy's density unmixed.", "check_against_measurements": {"summary": "The valence offsets were compared with published measurements on 103 pairs, whatever face was measured, and the conduction offsets on 40, many of them derived from measured gaps. They were 0.91 and 0.93 eV off (root mean square). Half of the valence offsets were within 0.38 eV, but 19 missed by over 1 eV, and the worst by 3.9 eV. Sorted afterwards, those with a face that is said to be made neutral by a partly filled plane, or with a warning of a field, did no better than predicting no change, and those with a gap of over 6 eV were about 1.2 eV off. The work and the dipole are unchecked. About a fifth of the library was added after this comparison: most of its magnets, ordered alloys and semimetals, every crystal of over 24 atoms, and those with Pr, Nd or a noble gas.", "properties": {"valence offset": {"bar": "missed, with a mean error in a change of 0.92 eV, against a bar of 0.35 and 1.76 for predicting no change", "least_change_taken_as_resolved": "0.95 eV"}, "conduction offset": {"bar": "missed, with a mean error in a change of 0.70 eV, against a bar of 0.35 and 1.42 for predicting no change", "least_change_taken_as_resolved": "0.95 eV"}}}, "warnings": ["Nothing tests how far the two crystals would react in time, or whether this interface could be grown. Other faces, endings or oxygen contents can give very different values."], "caution": "Some of these results are doubtful; see the notes after them.", "substrate": {"formula": "LaAlO3", "space_group": "R-3c", "lattice_lengths_A": [5.35, 5.35, 13.066], "face": "(01-12)", "cells_in_the_ending": 1, "outer_planes_before_relaxing": "LaO, Al₂O₄ at 1.9 Å (the cut goes through a plane of La₂O₂, and leaves it partly filled, with LaO)", "on_the_relaxed_bare_face": "each element's outermost atom lies at a depth of 0.0 Å for O, 0.3 Å for La and 1.8 Å for Al", "hse06_gap_eV": 5.29, "r2scan_rvv10_gap_without_spin_orbit_coupling_eV": 4.34, "spin_orbit_coupling_included": true, "bare_ionisation_energy_eV": 5.29, "bare_electron_affinity_eV": 0.0}, "film": {"formula": "Li3As", "space_group": "P6_3/mmc", "lattice_lengths_A": [4.345, 4.345, 7.748], "face": "(0001)", "cells_in_the_ending": 1, "outer_planes_before_relaxing": "Li, LiAs at 1.3 Å, Li at 2.6 Å", "on_the_relaxed_bare_face": "each element's outermost atom lies at a depth of 0.0 Å for Li and 1.1 Å for As", "note": "The lattice lengths are the unstrained crystal's, and the bare levels the strained film's.", "hse06_gap_eV": 1.08, "r2scan_rvv10_gap_without_spin_orbit_coupling_eV": 0.99, "spin_orbit_coupling_included": true, "bare_ionisation_energy_eV": 3.42, "bare_electron_affinity_eV": 2.34}, "fit": "5 cells of Li₃As(0001) on 3 of LaAlO₃(01-12), with [1-100] along [2-201], in 85.7 Å² and 270 atoms; the film is strained by +4.4% and +0.4% in the plane and +0.0% along its normal", "values": {"valence_offset_eV": null, "conduction_offset_eV": null, "work_of_separation_J_per_m2": null, "shortest_distance_across_A": 1.78, "interface_dipole_eV": null, "alignment": null}, "standard_errors": {}, "definitions": {"valence_offset_eV": "The film's valence edge less the substrate's.", "conduction_offset_eV": "The film's conduction edge less the substrate's.", "work_of_separation_J_per_m2": "The energy to part the interface into two relaxed slabs, with the film still strained.", "shortest_distance_across_A": "The shortest distance between an atom of the substrate and one of the film.", "interface_dipole_eV": "How far joining raises the film's levels against the substrate's, from where a common vacuum level puts them."}, "search": ["LaAlO₃ ends, before relaxing and in one cell of its face, in LaO, Al₂O₄ at 1.9 Å (the cut goes through a plane of La₂O₂, and leaves it partly filled, with LaO)", "Li₃As ends, before relaxing and in one cell of its face, in Li, LiAs at 1.3 Å, Li at 2.6 Å"], "other_endings": [], "bonding": "shortest distance across 1.78 Å (Li–O, the film's atom first); contacts within 1.17 times their covalent radii and 0.7 Å of both atoms' shortest: Li–O 12.8 per nm² at 1.78–2.21 Å, Li–Al 2.3 per nm² at 2.44–2.57 Å, As–La 5.8 per nm² at 2.93–3.62 Å, Li–La 4.7 per nm² at 3.39–3.85 Å", "structure": {"cell_A": [[5.339, 5.35, 0.0], [-10.679, 5.35, 0.0], [0.0, 0.0, 56.0]], "symbols": "La O O O Al Al O O La La O O O O Al Al O O La La O O O O Al Al O O La La O O O O Al Al O O La La O O O O Al Al O O La O La O O O Al Al O O La La O O O O Al Al O O La La O O O O Al Al O O La La O O O O Al Al O O La La O O O O Al Al O O La O La O O O Al Al O O La La O O O O Al Al O O La La O O O O Al Al O O La La O O O O Al Al O O La La O O O O Al Al O O La O Li Li As Li Li Li As Li Li Li As Li Li Li As Li Li Li As Li Li Li As Li Li Li As Li Li Li As Li Li Li As Li Li Li As Li Li Li As Li Li Li As Li Li Li As Li Li Li As Li Li Li As Li Li Li As Li Li Li As Li Li Li As Li Li Li As Li Li Li As Li Li Li As Li Li Li As Li Li Li As Li Li Li As Li Li Li As Li Li Li As Li Li Li As Li Li Li As Li Li Li As Li Li Li As Li", "substrate_atoms": 150, "positions_from_the_learned_potential_A": [[-0.03, 7.78, 7.33], [-0.03, 5.67, 7.05], [-4.07, 9.25, 8.85], [-6.71, 3.92, 8.84], [-0.04, 5.27, 8.85], [-2.71, 8.06, 9.17], [-1.36, 6.76, 9.09], [-4.02, 6.74, 9.09], [-2.72, 5.38, 10.79], [-0.04, 8.03, 10.91], [-2.7, 8.2, 10.94], [-5.37, 5.19, 10.82], [-1.44, 6.61, 12.66], [-4.11, 6.76, 12.66], [-2.7, 8.02, 12.77], [-0.03, 5.35, 12.77], [-3.96, 9.44, 12.87], [-6.63, 3.94, 12.87], [-0.03, 8.02, 14.65], [-2.7, 5.35, 14.65], [-0.03, 5.5, 14.65], [-2.7, 7.87, 14.65], [-4.1, 9.29, 16.44], [-6.77, 4.09, 16.44], [-0.02, 5.35, 16.54], [-2.69, 8.02, 16.54], [-1.28, 6.76, 16.65], [-3.95, 6.61, 16.65], [-2.68, 5.35, 18.43], [-0.02, 8.02, 18.43], [-2.68, 8.17, 18.43], [-5.35, 5.2, 18.43], [-1.42, 6.61, 20.22], [-4.09, 6.76, 20.22], [-2.69, 8.02, 20.29], [-0.02, 5.35, 20.31], [-3.97, 9.44, 20.45], [-6.63, 3.96, 20.42], [-5.34, 2.69, 22.16], [-2.67, 5.34, 22.26], [-0.05, 5.48, 22.24], [-2.67, 7.88, 22.14], [-4.02, 9.32, 23.98], [-6.74, 3.99, 24.07], [-5.34, 5.4, 24.2], [-2.72, 8.02, 23.91], [-1.41, 6.76, 24.25], [-4.04, 6.78, 24.2], [-5.43, 8.05, 25.91], [-5.39, 10.37, 25.98], [-5.37, 7.78, 7.33], [-5.37, 5.67, 7.05], [1.27, 3.9, 8.85], [-6.71, 9.27, 8.84], [-5.38, 5.27, 8.85], [2.63, 2.71, 9.17], [-6.7, 6.76, 9.09], [1.32, 1.39, 9.09], [-8.06, 5.38, 10.79], [-5.38, 8.03, 10.91], [2.64, 2.85, 10.94], [-5.37, 10.54, 10.82], [-6.78, 6.61, 12.66], [1.23, 1.41, 12.66], [2.64, 2.67, 12.77], [-5.37, 5.35, 12.77], [1.38, 4.09, 12.87], [-6.63, 9.29, 12.87], [-5.36, 8.02, 14.65], [-8.03, 5.35, 14.65], [-5.36, 5.5, 14.65], [-8.03, 7.87, 14.65], [1.24, 3.94, 16.44], [3.91, 4.09, 16.44], [-5.36, 5.35, 16.54], [2.65, 2.67, 16.54], [-6.62, 6.76, 16.65], [-9.29, 6.61, 16.65], [-8.02, 5.35, 18.43], [-5.35, 8.02, 18.43], [2.65, 2.83, 18.43], [-5.35, 10.55, 18.43], [-6.76, 6.61, 20.22], [1.25, 1.41, 20.22], [2.66, 2.67, 20.29], [-5.35, 5.36, 20.32], [1.38, 4.08, 20.45], [-6.63, 9.31, 20.44], [-5.36, 8.03, 22.19], [-8.01, 5.34, 22.22], [-5.38, 5.47, 22.26], [-8.03, 7.85, 22.14], [1.3, 3.92, 23.98], [3.93, 3.99, 23.99], [-10.66, 5.36, 24.21], [2.64, 2.66, 23.92], [-6.74, 6.74, 24.24], [1.35, 1.37, 24.27], [0.06, 2.83, 26.0], [0.05, 5.3, 25.89], [-0.03, 2.43, 7.33], [-0.03, 0.32, 7.05], [-4.07, 3.9, 8.85], [-1.37, 3.92, 8.84], [-5.38, 10.62, 8.85], [-2.71, 2.71, 9.17], [-1.36, 1.41, 9.09], [1.32, 6.74, 9.09], [2.62, 5.38, 10.79], [-0.04, 2.68, 10.91], [-2.7, 2.85, 10.94], [-0.03, 5.19, 10.82], [-1.44, 1.26, 12.66], [1.23, 6.76, 12.66], [-2.7, 2.67, 12.77], [5.31, 5.35, 12.77], [-3.96, 4.09, 12.87], [-1.29, 3.94, 12.87], [-0.03, 2.67, 14.65], [2.64, 5.35, 14.65], [-0.03, 0.15, 14.65], [-2.7, 2.52, 14.65], [-4.1, 3.94, 16.44], [-1.43, 4.09, 16.44], [5.32, 5.35, 16.54], [-2.69, 2.67, 16.54], [-1.28, 1.41, 16.65], [1.39, 6.61, 16.65], [2.65, 5.35, 18.43], [-0.02, 2.67, 18.43], [-2.68, 2.83, 18.43], [-0.02, 5.2, 18.43], [-1.42, 1.26, 20.22], [1.25, 6.76, 20.22], [-2.67, 2.68, 20.29], [5.32, 5.36, 20.31], [-3.96, 4.08, 20.46], [-1.28, 3.95, 20.41], [0.0, 2.69, 22.18], [2.69, 5.34, 22.22], [-0.05, 0.18, 22.27], [-2.6, 2.54, 22.16], [-4.02, 3.96, 24.02], [-1.4, 4.02, 24.11], [0.11, 5.37, 24.11], [-2.65, 2.67, 23.95], [-1.36, 1.44, 24.43], [1.34, 6.78, 24.09], [-5.38, 2.79, 25.73], [-5.35, 5.21, 26.02], [3.18, 5.41, 48.95], [-2.89, 2.53, 47.69], [0.65, 6.09, 47.81], [3.19, 5.41, 46.43], [0.69, 6.12, 45.2], [-2.86, 2.57, 43.9], [3.21, 5.44, 43.9], [0.69, 6.13, 42.61], [3.18, 5.41, 41.32], [-2.88, 2.55, 40.03], [0.67, 6.1, 40.03], [3.18, 5.41, 38.73], [0.69, 6.13, 37.44], [-2.86, 2.57, 36.15], [3.21, 5.44, 36.15], [0.69, 6.13, 34.86], [3.18, 5.41, 33.57], [-2.88, 2.55, 32.28], [0.67, 6.1, 32.28], [3.23, 5.38, 31.0], [0.78, 6.24, 29.83], [-2.89, 2.55, 28.52], [3.1, 5.53, 28.5], [0.69, 5.66, 27.49], [-4.3, 7.55, 48.95], [-5.03, 10.02, 47.69], [-6.82, 8.23, 47.81], [-4.29, 7.55, 46.43], [-6.78, 8.26, 45.2], [-4.99, 10.06, 43.9], [-4.27, 7.58, 43.9], [-6.79, 8.27, 42.61], [-4.29, 7.55, 41.32], [-5.02, 10.03, 40.03], [-6.81, 8.24, 40.03], [-4.29, 7.55, 38.73], [-6.79, 8.27, 37.44], [-4.99, 10.06, 36.15], [-4.27, 7.58, 36.15], [-6.79, 8.27, 34.86], [-4.29, 7.55, 33.57], [-5.02, 10.03, 32.28], [-6.81, 8.24, 32.28], [-4.26, 7.57, 31.01], [-6.57, 8.33, 29.32], [-10.37, 5.21, 27.78], [-4.18, 7.45, 28.51], [3.4, 5.48, 25.89], [-8.57, 6.48, 48.95], [1.38, 3.6, 47.69], [-0.41, 1.81, 47.81], [-8.56, 6.48, 46.43], [-0.37, 1.84, 45.2], [1.41, 3.64, 43.9], [-8.54, 6.51, 43.9], [-0.38, 1.85, 42.61], [-8.56, 6.48, 41.32], [1.39, 3.62, 40.03], [-0.4, 1.82, 40.03], [-8.56, 6.48, 38.73], [-0.38, 1.85, 37.44], [1.41, 3.64, 36.15], [-8.54, 6.51, 36.15], [-0.38, 1.85, 34.86], [-8.56, 6.48, 33.57], [1.39, 3.62, 32.28], [-0.4, 1.82, 32.28], [-8.46, 6.53, 30.8], [-0.56, 1.87, 29.6], [1.51, 3.66, 28.95], [-8.39, 6.85, 27.96], [-1.85, 5.36, 25.52], [-1.09, 4.34, 48.95], [-1.83, 6.81, 47.69], [-3.62, 5.02, 47.81], [-1.09, 4.34, 46.43], [-3.58, 5.05, 45.2], [-1.79, 6.85, 43.9], [-1.07, 4.37, 43.9], [-3.58, 5.06, 42.61], [-1.09, 4.34, 41.32], [-1.82, 6.83, 40.03], [-3.61, 5.03, 40.03], [-1.09, 4.34, 38.73], [-3.58, 5.06, 37.44], [-1.79, 6.85, 36.15], [-1.07, 4.37, 36.15], [-3.58, 5.06, 34.86], [-1.09, 4.34, 33.57], [-1.82, 6.83, 32.28], [-3.61, 5.03, 32.28], [-1.13, 4.34, 31.05], [-3.66, 5.0, 29.77], [-1.79, 6.73, 28.7], [-1.16, 4.26, 28.56], [-3.99, 5.21, 27.31], [-5.37, 3.27, 48.95], [-6.1, 5.74, 47.69], [-2.55, 9.3, 47.81], [-5.36, 3.27, 46.43], [-7.85, 3.98, 45.2], [-6.06, 5.78, 43.9], [-5.34, 3.3, 43.9], [-7.85, 3.99, 42.61], [-5.36, 3.27, 41.32], [-6.09, 5.76, 40.03], [-7.88, 3.96, 40.03], [-5.36, 3.27, 38.73], [-7.85, 3.99, 37.44], [-6.06, 5.78, 36.15], [-5.34, 3.3, 36.15], [-7.85, 3.99, 34.86], [-5.36, 3.27, 33.57], [-6.09, 5.76, 32.28], [-7.88, 3.96, 32.28], [-5.42, 3.29, 31.1], [-2.53, 9.28, 29.4], [-6.21, 5.51, 27.77], [-5.31, 3.15, 28.66], [-8.09, 5.7, 25.44]], "relaxed_positions_A": [[-0.03, 7.78, 7.33], [-0.03, 5.67, 7.05], [-4.07, 9.25, 8.85], [-6.71, 3.92, 8.84], [-0.04, 5.27, 8.85], [-2.71, 8.06, 9.17], [-1.36, 6.76, 9.09], [-4.02, 6.74, 9.09], [-2.72, 5.38, 10.79], [-0.04, 8.03, 10.91], [-2.7, 8.2, 10.94], [-5.37, 5.19, 10.82], [-1.44, 6.61, 12.66], [-4.11, 6.76, 12.66], [-2.7, 8.02, 12.77], [-0.03, 5.35, 12.77], [-3.96, 9.44, 12.87], [-6.63, 3.94, 12.87], [-0.03, 8.02, 14.65], [-2.7, 5.35, 14.65], [-0.03, 5.5, 14.65], [-2.7, 7.87, 14.65], [-4.1, 9.29, 16.44], [-6.77, 4.09, 16.44], [-0.02, 5.35, 16.54], [-2.69, 8.02, 16.54], [-1.28, 6.76, 16.65], [-3.95, 6.61, 16.65], [-2.68, 5.35, 18.43], [-0.02, 8.02, 18.43], [-2.68, 8.17, 18.43], [-5.35, 5.2, 18.43], [-1.42, 6.61, 20.22], [-4.09, 6.76, 20.22], [-2.68, 8.02, 20.3], [-0.02, 5.35, 20.33], [-3.96, 9.44, 20.46], [-6.62, 3.95, 20.42], [-5.34, 2.69, 22.19], [-2.67, 5.35, 22.3], [-0.05, 5.49, 22.25], [-2.65, 7.87, 22.15], [-3.99, 9.35, 23.96], [-6.72, 3.97, 24.06], [-5.35, 5.4, 24.22], [-2.72, 8.02, 23.94], [-1.43, 6.75, 24.28], [-4.08, 6.8, 24.18], [-5.49, 8.02, 25.97], [-5.35, 10.37, 25.99], [-5.37, 7.78, 7.33], [-5.37, 5.67, 7.05], [1.27, 3.9, 8.85], [-6.71, 9.27, 8.84], [-5.38, 5.27, 8.85], [2.63, 2.71, 9.17], [-6.7, 6.76, 9.09], [1.32, 1.39, 9.09], [-8.06, 5.38, 10.79], [-5.38, 8.03, 10.91], [2.64, 2.85, 10.94], [-5.37, 10.54, 10.82], [-6.78, 6.61, 12.66], [1.23, 1.41, 12.66], [2.64, 2.67, 12.77], [-5.37, 5.35, 12.77], [1.38, 4.09, 12.87], [-6.63, 9.29, 12.87], [-5.36, 8.02, 14.65], [-8.03, 5.35, 14.65], [-5.36, 5.5, 14.65], [-8.03, 7.87, 14.65], [1.24, 3.94, 16.44], [3.91, 4.09, 16.44], [-5.36, 5.35, 16.54], [2.65, 2.67, 16.54], [-6.62, 6.76, 16.65], [-9.29, 6.61, 16.65], [-8.02, 5.35, 18.43], [-5.35, 8.02, 18.43], [2.65, 2.83, 18.43], [-5.35, 10.55, 18.43], [-6.76, 6.61, 20.22], [1.25, 1.41, 20.22], [2.66, 2.68, 20.3], [-5.35, 5.35, 20.33], [1.39, 4.09, 20.45], [-6.62, 9.3, 20.43], [-5.35, 8.02, 22.22], [-8.0, 5.33, 22.25], [-5.38, 5.48, 22.27], [-8.02, 7.85, 22.15], [1.32, 3.94, 23.97], [3.94, 3.97, 24.0], [-10.67, 5.36, 24.21], [2.64, 2.66, 23.93], [-6.76, 6.72, 24.24], [1.32, 1.39, 24.25], [0.06, 2.82, 26.05], [0.06, 5.29, 25.91], [-0.03, 2.43, 7.33], [-0.03, 0.32, 7.05], [-4.07, 3.9, 8.85], [-1.37, 3.92, 8.84], [-5.38, 10.62, 8.85], [-2.71, 2.71, 9.17], [-1.36, 1.41, 9.09], [1.32, 6.74, 9.09], [2.62, 5.38, 10.79], [-0.04, 2.68, 10.91], [-2.7, 2.85, 10.94], [-0.03, 5.19, 10.82], [-1.44, 1.26, 12.66], [1.23, 6.76, 12.66], [-2.7, 2.67, 12.77], [5.31, 5.35, 12.77], [-3.96, 4.09, 12.87], [-1.29, 3.94, 12.87], [-0.03, 2.67, 14.65], [2.64, 5.35, 14.65], [-0.03, 0.15, 14.65], [-2.7, 2.52, 14.65], [-4.1, 3.94, 16.44], [-1.43, 4.09, 16.44], [5.32, 5.35, 16.54], [-2.69, 2.67, 16.54], [-1.28, 1.41, 16.65], [1.39, 6.61, 16.65], [2.65, 5.35, 18.43], [-0.02, 2.67, 18.43], [-2.68, 2.83, 18.43], [-0.02, 5.2, 18.43], [-1.42, 1.26, 20.22], [1.25, 6.76, 20.22], [-2.67, 2.68, 20.31], [5.32, 5.36, 20.33], [-3.95, 4.08, 20.46], [-1.27, 3.95, 20.41], [0.0, 2.68, 22.22], [2.69, 5.34, 22.26], [-0.06, 0.18, 22.28], [-2.6, 2.54, 22.17], [-4.0, 3.98, 24.03], [-1.38, 4.01, 24.1], [0.11, 5.37, 24.14], [-2.65, 2.66, 23.96], [-1.37, 1.42, 24.41], [1.33, 6.79, 24.1], [-5.39, 2.79, 25.79], [-5.34, 5.21, 26.04], [3.2, 5.44, 49.0], [-2.87, 2.57, 47.74], [0.68, 6.12, 47.86], [3.21, 5.44, 46.49], [0.72, 6.15, 45.25], [-2.83, 2.61, 43.96], [3.23, 5.47, 43.96], [0.71, 6.16, 42.66], [3.21, 5.45, 41.37], [-2.86, 2.58, 40.08], [0.69, 6.14, 40.08], [3.2, 5.45, 38.79], [0.71, 6.16, 37.5], [-2.83, 2.61, 36.2], [3.23, 5.47, 36.2], [0.71, 6.16, 34.91], [3.21, 5.45, 33.62], [-2.86, 2.58, 32.33], [0.69, 6.14, 32.33], [3.24, 5.4, 31.06], [0.83, 6.32, 29.88], [-2.9, 2.58, 28.51], [3.12, 5.56, 28.51], [0.71, 5.65, 27.52], [-4.28, 7.58, 49.0], [-5.01, 10.06, 47.74], [-6.8, 8.26, 47.86], [-4.27, 7.58, 46.49], [-6.76, 8.29, 45.25], [-4.97, 10.1, 43.96], [-4.25, 7.61, 43.96], [-6.76, 8.3, 42.66], [-4.27, 7.59, 41.37], [-5.0, 10.07, 40.08], [-6.79, 8.28, 40.08], [-4.27, 7.59, 38.79], [-6.76, 8.3, 37.5], [-4.97, 10.1, 36.2], [-4.25, 7.61, 36.2], [-6.76, 8.3, 34.91], [-4.27, 7.59, 33.62], [-5.0, 10.07, 32.33], [-6.79, 8.28, 32.33], [-4.23, 7.59, 31.06], [-6.53, 8.36, 29.37], [-10.28, 5.19, 27.79], [-4.11, 7.53, 28.51], [3.42, 5.48, 25.91], [-8.55, 6.51, 49.0], [1.4, 3.64, 47.74], [-0.39, 1.84, 47.86], [-8.54, 6.51, 46.49], [-0.35, 1.87, 45.25], [1.44, 3.68, 43.96], [-8.52, 6.54, 43.96], [-0.36, 1.88, 42.66], [-8.54, 6.52, 41.37], [1.41, 3.65, 40.08], [-0.38, 1.86, 40.08], [-8.54, 6.52, 38.79], [-0.36, 1.88, 37.5], [1.44, 3.68, 36.2], [-8.52, 6.54, 36.2], [-0.36, 1.88, 34.91], [-8.54, 6.52, 33.62], [1.41, 3.65, 32.33], [-0.38, 1.86, 32.33], [-8.45, 6.57, 30.88], [-0.62, 1.91, 29.66], [1.51, 3.67, 29.0], [-8.34, 6.92, 27.91], [-1.84, 5.33, 25.6], [-1.07, 4.37, 49.0], [-1.8, 6.85, 47.74], [-3.6, 5.05, 47.86], [-1.06, 4.37, 46.49], [-3.56, 5.08, 45.25], [-1.77, 6.89, 43.96], [-1.04, 4.4, 43.96], [-3.56, 5.09, 42.66], [-1.07, 4.38, 41.37], [-1.79, 6.86, 40.08], [-3.58, 5.07, 40.08], [-1.07, 4.38, 38.79], [-3.56, 5.09, 37.5], [-1.77, 6.89, 36.2], [-1.04, 4.4, 36.2], [-3.56, 5.09, 34.91], [-1.07, 4.38, 33.62], [-1.79, 6.86, 32.33], [-3.58, 5.07, 32.33], [-1.12, 4.38, 31.1], [-3.65, 5.01, 29.82], [-1.75, 6.76, 28.75], [-1.19, 4.3, 28.57], [-3.96, 5.23, 27.34], [-5.34, 3.3, 49.0], [-6.08, 5.78, 47.74], [-2.53, 9.33, 47.86], [-5.34, 3.3, 46.49], [-7.83, 4.01, 45.25], [-6.04, 5.82, 43.96], [-5.32, 3.33, 43.96], [-7.83, 4.02, 42.66], [-5.34, 3.31, 41.37], [-6.06, 5.79, 40.08], [-7.86, 4.0, 40.08], [-5.34, 3.31, 38.79], [-7.83, 4.02, 37.5], [-6.04, 5.82, 36.2], [-5.32, 3.33, 36.2], [-7.83, 4.02, 34.91], [-5.34, 3.31, 33.62], [-6.06, 5.79, 32.33], [-7.86, 4.0, 32.33], [-5.4, 3.32, 31.17], [-2.46, 9.27, 29.54], [-6.24, 5.47, 27.76], [-5.3, 3.19, 28.72], [-8.23, 5.66, 25.5]], "largest_force_eV_per_A": 0.043}, "notes_on_the_results": {"warnings": ["LaAlO₃'s bare levels, and so the dipole, are those of its partly filled plane, and may be far from a real surface's. So may the line-up, where the crystals hardly bond.", "The joined cell has rearranged, moving an atom of Li in Li₃As by 4.1 Å, and another search could end elsewhere.", "The crystals have begun to react or mix, and the values include that. These atoms have lost at least half of their shortest bonds to their own crystal, and are bonded to the other: 3 Li of Li₃As (from As to O).", "The comparison with measurements had no search of the whole zone, and took every spin–orbit shift from r²SCAN, so it doesn't test how the edges of LaAlO₃ are found here."], "why_null": "Values of valence_offset_eV, conduction_offset_eV, work_of_separation_J_per_m2, interface_dipole_eV and alignment that aren't known to be sound are left out."}, "run_times": ["structure search with the learned potential PET-MAD and D3 (270 atoms): 1,046 s on 16 vCPUs (Intel Xeon).", "r²SCAN+rVV10 potentials and edges of a bulk crystal in our DFT code, 2 runs (8 to 10 atoms): 4 to 9 s each on 16 vCPUs (AMD EPYC, Intel Xeon).", "HSE06 band edges of a bulk crystal in our DFT code, 2 runs (8 to 10 atoms): 6 s each on 16 vCPUs (AMD EPYC).", "r²SCAN+rVV10 relaxation of a slab in our DFT code, 3 runs (120 to 270 atoms): 35 to 799 s each on 16 vCPUs (Intel Xeon).", "r²SCAN+rVV10 single point of a slab in our DFT code, 3 runs (120 to 270 atoms): 65 to 429 s each on 16 vCPUs (Intel Xeon).", "HSE06 band edges of LaAlO₃, at listed points and over the zone, in our DFT code (10 atoms): 15 s on 16 vCPUs (AMD EPYC).", "HSE06 band edges of Li₃As, at listed points and over the zone, in our DFT code (8 atoms): 7 s on 16 vCPUs (AMD EPYC)."]}